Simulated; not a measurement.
{"formula": "Ni3As", "space_group": "I-4", "property": "orbital make-up of the electronic states", "method": {"name": "r²SCAN, with Löwdin's projections of the states", "program": "our DFT code", "known_error": "In our tests on 61 crystals, our DFT code and VASP agreed within 0.05 eV on a centre and 1 point on a share nine times in ten, but another choice of orbitals often changes a share by 10 to 60% of itself, and typically moves a centre by 0.1 eV, or by 0.3 for an early metal's d and 0.7 for a metal's p."}, "notes": ["Our DFT code projects the states on free atoms' orbitals, made orthogonal by Löwdin's method, and our own script averages over energy, so counts and shares are approximate.", "A shell's centre is the mean energy of the middle 80% of its filled states, over all its element's atoms, and its marks are the means around their 10% and 90% points. Its count includes its share of the bonds, so a formally empty shell has one too.", "Energies are from the Fermi level, and states are counted down to −12 eV, or −17 for As 4s and As 4p. A shell may have gaps between its marks, so its centre is a mean and needn't be a level. Weight in a distant band can pull a mark far out, and the centre too.", "Densities of states are of both spins, and are converged to about 5%, except beside narrow peaks and in dips. Those at the Fermi level are averaged over about 0.1 eV, so beside a steep edge they take in its tail.", "The rest of the states lies in shells that aren't named, such as most elements' outer s, or in no orbital, as between the atoms. Most metals' empty p shells aren't projected on, so their neighbours' counts and shares take in part of that weight."], "values": {"filled_shells": {"Ni 3d": {"electrons_per_atom": 8.9, "centre_eV": -1.93, "lower_mark_eV": -3.8, "upper_mark_eV": -0.6}, "As 4s": {"electrons_per_atom": 1.6, "centre_eV": -13.0, "lower_mark_eV": -14.0, "upper_mark_eV": -7.8}, "As 4p": {"electrons_per_atom": 3.8, "centre_eV": -5.66, "lower_mark_eV": -7.5, "upper_mark_eV": -2.8}}, "states_at_the_fermi_level_per_eV_per_atom": 0.51, "mean_states_per_eV_per_atom_in_ranges_from_the_fermi_level": {"−1.5 to 0 eV": 1.87, "−0.3 to 0 eV": 0.72, "0 to 0.3 eV": 0.52, "0 to 1.5 eV": 0.42}, "shares_at_the_fermi_level_percent": {"Ni 3d": 79, "As 4p": 12, "As 4s": 2, "the rest": 6}, "states_at_the_fermi_level_per_eV_per_atom_of_its_element": {"Ni 3d": 0.54, "As 4s": 0.046, "As 4p": 0.24}}, "structure": {"cell": {"a": 9.097, "c": 4.524}, "sites": [["Ni", "8g", 0.0347, 0.1365, 0.2232], ["Ni", "8g", 0.0734, 0.61, 0.0245], ["Ni", "8g", 0.1655, 0.7175, 0.4827], ["As", "8g", 0.0494, 0.2153, 0.7286]], "relaxed_in": "r²SCAN", "starting_structure": "a guess, made by putting other elements into another crystal's structure, and relaxing or resizing it with learned potentials"}, "ground_state": {"method": "r²SCAN", "program": "our DFT code", "energy_above_hull_meV_per_atom": 31, "magnetic_order": "none"}, "notes_on_the_results": {"notes": ["Within 1.5 eV of the Fermi level the density of states, per eV and atom and averaged over about 0.1 eV, is highest (2.69) at −1.25 eV. Within 1.5 eV of the Fermi level it is lowest (0.36) at +0.70 eV."]}, "run_times": {"this_property": ["Our DFT code, r²SCAN single point with density of states (16 atoms, 9×9×9 k-mesh, 16×16×16 k-mesh for the density of states): 6.7 min on 16 vCPUs (Intel Xeon)."]}}